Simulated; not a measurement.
{"material": "Fd-3m La₂Hf₂O₇(110) on Pnma MoO₃(100)", "family": "junctions of semiconductors and insulators", "design": {"substrate": "MoO3", "film": "La2Hf2O7", "fit": 1}, "method": "One abrupt interface between two stoichiometric slabs in vacuum, at 0 K, with the film strained to the substrate. Indices are on the axes of each space group's standard setting. Each crystal was relaxed beforehand in r²SCAN+rVV10 in VASP. The learned potential PET-MAD ranked its faces and endings, and with D3 chose the arrangement, and but for magnetic metals and some other magnets set the film's thinning and inner displacements and each slab's far face, which DFT holds as they are. r²SCAN+rVV10 in our DFT code (PAW, 480 eV, dipole correction) relaxed up to 6 Å on each side of the interface, and the same atoms of each slab alone, for up to three pairs of endings. The values are those of the pair with the highest work of separation less the cost of its two cuts, which is the potential's less what the bare slabs gain in DFT. Band edges are those of the unstrained bulk crystals in HSE06, plus any spin–orbit shift from r²SCAN in VASP, lined up by the atoms' potentials in each slab's middle, and followed to the interface along any field there.", "check_against_measurements": {"summary": "The valence offsets were compared with published measurements on 103 pairs, whatever face was measured, and the conduction offsets on 40, many of them derived from measured gaps. They were 0.91 and 0.93 eV off (root mean square). Half of the valence offsets were within 0.38 eV, but 19 missed by over 1 eV, and the worst by 3.9 eV. Sorted afterwards, those with a face that is said to be made neutral by a partly filled plane, or with a warning of a field, did no better than predicting no change, and those with a gap of over 6 eV were about 1.2 eV off. The work and the dipole are unchecked. About a fifth of the library was added after this comparison: most of its magnets, ordered alloys and semimetals, every crystal of over 24 atoms, and those with Pr, Nd or a noble gas.", "properties": {"valence offset": {"bar": "missed, with a mean error in a change of 0.92 eV, against a bar of 0.35 and 1.76 for predicting no change", "least_change_taken_as_resolved": "0.95 eV"}, "conduction offset": {"bar": "missed, with a mean error in a change of 0.70 eV, against a bar of 0.35 and 1.42 for predicting no change", "least_change_taken_as_resolved": "0.95 eV"}}}, "known_limit": "Our DFT code often warns that a k-mesh, which is shifted off Γ, lacks the crystal's symmetry. For 107 bulk crystals with that warning, the HSE06 gaps were within 0.1 eV of VASP's. Its effect on the slabs is untested.", "warnings": ["Nothing tests how far the two crystals would react in time, or whether this interface could be grown. Other faces, endings or oxygen contents can give very different values."], "caution": "Some of these results are doubtful; see the notes after them.", "substrate": {"formula": "MoO3", "space_group": "Pnma", "lattice_lengths_A": [13.616, 3.687, 3.901], "face": "(100)", "cells_in_the_ending": 1, "outer_planes_before_relaxing": "O, MoO at 1.8 Å, O at 2.2 Å", "on_the_relaxed_bare_face": "each element's outermost atom lies at a depth of 0.0 Å for O and 1.7 Å for Mo", "hse06_gap_eV": 3.2, "r2scan_rvv10_gap_without_spin_orbit_coupling_eV": 2.25, "spin_orbit_coupling_included": true, "bare_ionisation_energy_eV": 9.53, "bare_electron_affinity_eV": 6.32}, "film": {"formula": "La2Hf2O7", "space_group": "Fd-3m", "lattice_lengths_A": [10.736, 10.736, 10.736], "face": "(110)", "cells_in_the_ending": 1, "outer_planes_before_relaxing": "O₂, LaHf at 0.3 Å, O₂ at 0.7 Å, La₂Hf₂O₆ at 2.2 Å (the cut goes through a plane of O₄, and leaves it partly filled, with O₂)", "on_the_relaxed_bare_face": "each element's outermost atom lies at a depth of 0.0 Å for O, 0.2 Å for La and 0.3 Å for Hf", "note": "The lattice lengths are the unstrained crystal's, and the bare levels the strained film's.", "hse06_gap_eV": 5.9, "r2scan_rvv10_gap_without_spin_orbit_coupling_eV": 4.76, "spin_orbit_coupling_included": true, "bare_ionisation_energy_eV": 6.76, "bare_electron_affinity_eV": 0.86}, "fit": "1 cell of La₂Hf₂O₇(110) on 6 of MoO₃(100), with [1-10] along [001], in 86.3 Å² and 254 atoms; the film is strained by +3.0% and +2.8% in the plane and −1.9% along its normal", "values": {"valence_offset_eV": 1.9, "conduction_offset_eV": 4.6, "work_of_separation_J_per_m2": 0.3, "shortest_distance_across_A": 2.35, "interface_dipole_eV": -0.87, "alignment": "staggered (type II), with the lower conduction edge in MoO₃ and the higher valence edge in La₂Hf₂O₇"}, "standard_errors": {}, "definitions": {"valence_offset_eV": "The film's valence edge less the substrate's.", "conduction_offset_eV": "The film's conduction edge less the substrate's.", "work_of_separation_J_per_m2": "The energy to part the interface into two relaxed slabs, with the film still strained.", "shortest_distance_across_A": "The shortest distance between an atom of the substrate and one of the film.", "interface_dipole_eV": "How far joining raises the film's levels against the substrate's, from where a common vacuum level puts them."}, "search": ["the learned potential PET-MAD, with D3's dispersion, relaxed 32 placings, and has a work of separation of 0.61 J/m² for this one", "MoO₃ ends, before relaxing and in one cell of its face, in O, MoO at 1.8 Å, O at 2.2 Å", "La₂Hf₂O₇ ends, before relaxing and in one cell of its face, in O₂, LaHf at 0.3 Å, O₂ at 0.7 Å, La₂Hf₂O₆ at 2.2 Å (the cut goes through a plane of O₄, and leaves it partly filled, with O₂)"], "other_endings": [], "bonding": "shortest distance across 2.35 Å (Hf–O, the film's atom first); contacts within 1.17 times their covalent radii and 0.7 Å of both atoms' shortest: Hf–O 1.2 per nm² at 2.35 Å, La–O 1.2 per nm² at 2.52 Å", "structure": {"cell_A": [[0.0, 7.803, 0.0], [-11.061, 0.0, 0.0], [0.0, 0.0, 53.76]], "symbols": "O Mo O O O O Mo O O Mo O O O O Mo O O Mo O O O O Mo O O Mo O O O O Mo O O Mo O O O O Mo O O Mo O O O O Mo O O Mo O O O O Mo O O Mo O O O O Mo O O Mo O O O O Mo O O Mo O O O O Mo O O Mo O O O O Mo O O Mo O O O O Mo O O Mo O O O O Mo O O Mo O O O O Mo O O Mo O O O O Mo O O Mo O O O O Mo O O Mo O O O O Mo O O Mo O O O O Mo O O O La Hf O O La La Hf Hf O O O O O O O O O O La La Hf Hf O O O O La La Hf Hf O O O O O O O O O O La La Hf Hf O O O O La La Hf Hf O O O O O O O O O O La La Hf Hf O O O O La La Hf Hf O O O O O O O O O O La La Hf Hf O O O O La La Hf Hf O O O O O O O O La Hf O O", "substrate_atoms": 144, "positions_from_the_learned_potential_A": [[-6.45, 0.11, 6.51], [-6.45, 0.28, 8.17], [-6.46, 2.02, 8.38], [-4.61, 7.79, 8.71], [-6.46, 3.9, 10.54], [-4.61, 1.88, 10.84], [-4.61, 3.61, 11.07], [-4.61, 3.77, 12.74], [-6.45, 1.82, 13.33], [-6.45, 1.65, 15.0], [-6.45, 3.82, 15.22], [-4.61, 1.95, 15.53], [-6.45, 1.95, 17.35], [-4.61, 0.08, 17.66], [-4.61, 2.25, 17.88], [-4.61, 2.08, 19.55], [-6.45, 0.13, 20.14], [-6.45, 0.28, 21.8], [-6.45, 2.01, 22.06], [-4.6, 7.8, 22.37], [-6.47, 3.87, 24.33], [-4.6, 1.87, 24.64], [-4.62, 3.61, 24.82], [-4.56, 3.81, 26.49], [-6.45, 4.01, 6.51], [-6.45, 4.18, 8.17], [-6.46, 5.92, 8.38], [-4.61, 3.89, 8.71], [-6.46, 0.0, 10.54], [-4.61, 5.78, 10.84], [-4.61, 7.51, 11.07], [-4.61, 7.67, 12.74], [-6.45, 5.72, 13.33], [-6.45, 5.55, 15.0], [-6.45, 7.72, 15.22], [-4.61, 5.85, 15.53], [-6.45, 5.85, 17.35], [-4.61, 3.98, 17.66], [-4.61, 6.15, 17.88], [-4.61, 5.99, 19.55], [-6.45, 4.04, 20.14], [-6.45, 4.17, 21.8], [-6.45, 5.91, 22.07], [-4.62, 3.87, 22.37], [-6.45, 0.0, 24.29], [-4.62, 5.77, 24.57], [-4.62, 7.5, 24.83], [-4.66, 7.62, 26.5], [-2.77, 0.11, 6.51], [-2.77, 0.28, 8.17], [-2.77, 2.02, 8.38], [-0.93, 7.79, 8.71], [-2.77, 3.9, 10.54], [-0.93, 1.88, 10.84], [-0.92, 3.61, 11.07], [-0.92, 3.77, 12.74], [-2.77, 1.82, 13.33], [-2.77, 1.65, 15.0], [-2.77, 3.82, 15.22], [-0.92, 1.95, 15.53], [-2.77, 1.95, 17.35], [-0.92, 0.08, 17.66], [-0.92, 2.25, 17.88], [-0.92, 2.08, 19.55], [-2.77, 0.13, 20.14], [-2.78, 0.28, 21.8], [-2.75, 2.01, 22.05], [-0.93, 7.76, 22.43], [-2.77, 3.89, 24.21], [-0.93, 1.85, 24.37], [-0.93, 3.55, 24.57], [-0.83, 3.7, 26.27], [-2.77, 4.01, 6.51], [-2.77, 4.18, 8.17], [-2.77, 5.92, 8.38], [-0.93, 3.89, 8.71], [-2.77, 0.0, 10.54], [-0.93, 5.78, 10.84], [-0.92, 7.51, 11.07], [-0.92, 7.67, 12.74], [-2.77, 5.72, 13.33], [-2.77, 5.55, 15.0], [-2.77, 7.72, 15.22], [-0.92, 5.85, 15.53], [-2.77, 5.85, 17.35], [-0.92, 3.98, 17.66], [-0.92, 6.15, 17.88], [-0.92, 5.99, 19.55], [-2.77, 4.04, 20.14], [-2.8, 4.18, 21.8], [-2.79, 5.91, 22.06], [-0.93, 3.92, 22.4], [-2.77, 7.78, 24.31], [-0.92, 5.78, 24.62], [-0.92, 7.5, 24.7], [-0.9, 0.06, 26.39], [-10.14, 0.11, 6.51], [-10.14, 0.28, 8.17], [-10.14, 2.02, 8.38], [-8.3, 7.79, 8.71], [-10.14, 3.9, 10.54], [-8.3, 1.88, 10.84], [-8.3, 3.61, 11.07], [-8.3, 3.77, 12.74], [-10.14, 1.82, 13.33], [-10.14, 1.65, 15.0], [-10.14, 3.82, 15.22], [-8.3, 1.95, 15.53], [-10.14, 1.95, 17.35], [-8.3, 0.08, 17.66], [-8.3, 2.25, 17.88], [-8.3, 2.08, 19.55], [-10.14, 0.13, 20.14], [-10.13, 0.29, 21.79], [-10.17, 2.02, 22.04], [-8.3, 0.0, 22.36], [-10.14, 3.89, 24.15], [-8.32, 1.87, 24.62], [-8.33, 3.61, 24.81], [-8.47, 3.8, 26.47], [-10.14, 4.01, 6.51], [-10.14, 4.18, 8.17], [-10.14, 5.92, 8.38], [-8.3, 3.89, 8.71], [-10.14, 0.0, 10.54], [-8.3, 5.78, 10.84], [-8.3, 7.51, 11.07], [-8.3, 7.67, 12.74], [-10.14, 5.72, 13.33], [-10.14, 5.55, 15.0], [-10.14, 7.72, 15.22], [-8.3, 5.85, 15.53], [-10.14, 5.85, 17.35], [-8.3, 3.98, 17.66], [-8.3, 6.15, 17.88], [-8.3, 5.99, 19.55], [-10.14, 4.04, 20.14], [-10.12, 4.18, 21.8], [-10.13, 5.91, 22.05], [-8.28, 3.87, 22.34], [-10.14, 7.78, 24.3], [-8.29, 5.77, 24.55], [-8.28, 7.5, 24.82], [-8.28, 7.62, 26.49], [-2.38, 6.52, 47.24], [-2.54, 2.07, 47.25], [-0.99, 4.65, 47.02], [-1.32, 0.51, 46.91], [-10.85, 1.91, 46.67], [-10.83, 6.72, 46.69], [-3.89, 2.43, 45.33], [-3.95, 6.29, 45.23], [-9.67, 2.35, 45.11], [-9.63, 6.42, 45.08], [-2.34, 4.4, 45.25], [-5.11, 0.47, 45.13], [-8.8, 0.48, 45.07], [-10.23, 4.38, 45.34], [-2.02, 0.46, 45.12], [-5.45, 4.37, 45.22], [-10.9, 2.11, 43.61], [-8.03, 2.83, 43.88], [-8.02, 5.92, 43.87], [-10.89, 6.66, 43.6], [-6.71, 0.52, 43.55], [-1.3, 4.36, 43.25], [-1.26, 0.47, 43.25], [-6.59, 4.36, 43.5], [-2.51, 6.67, 42.98], [-5.29, 5.95, 43.0], [-5.32, 2.79, 42.97], [-2.52, 2.08, 42.99], [-9.45, 6.32, 41.48], [-9.45, 2.42, 41.48], [-3.92, 6.33, 41.48], [-3.92, 2.42, 41.48], [-8.1, 0.47, 41.48], [-10.81, 4.38, 41.48], [-3.06, 4.37, 41.48], [-4.78, 0.47, 41.49], [-7.58, 4.37, 41.48], [-0.26, 0.47, 41.48], [-5.31, 5.96, 39.96], [-2.53, 6.69, 39.96], [-2.53, 2.06, 39.96], [-5.31, 2.79, 39.96], [-1.16, 4.37, 39.62], [-6.69, 0.47, 39.62], [-6.69, 4.37, 39.62], [-1.15, 0.47, 39.62], [-8.06, 2.78, 39.28], [-10.84, 2.06, 39.29], [-10.84, 6.69, 39.28], [-8.06, 5.96, 39.29], [-3.92, 2.42, 37.76], [-3.92, 6.33, 37.76], [-9.45, 2.42, 37.76], [-9.45, 6.33, 37.76], [-2.57, 4.37, 37.76], [-5.28, 0.47, 37.76], [-8.59, 0.47, 37.76], [-10.31, 4.38, 37.76], [-2.05, 0.47, 37.76], [-5.8, 4.37, 37.76], [-10.84, 2.06, 36.23], [-8.06, 2.79, 36.24], [-8.06, 5.96, 36.23], [-10.84, 6.69, 36.23], [-6.69, 0.47, 35.9], [-1.16, 4.38, 35.89], [-1.16, 0.47, 35.9], [-6.69, 4.37, 35.9], [-2.53, 6.69, 35.56], [-5.31, 5.96, 35.56], [-5.31, 2.79, 35.56], [-2.53, 2.06, 35.56], [-9.39, 6.34, 34.04], [-9.27, 2.54, 33.99], [-3.98, 6.33, 34.02], [-3.98, 2.4, 34.01], [-8.05, 0.49, 34.02], [-10.76, 4.39, 34.09], [-3.05, 4.37, 34.07], [-4.73, 0.47, 34.14], [-7.57, 4.37, 34.01], [-0.27, 0.43, 34.06], [-5.33, 5.95, 32.56], [-2.53, 6.66, 32.55], [-2.54, 2.06, 32.56], [-5.36, 2.78, 32.57], [-1.31, 4.34, 32.3], [-6.74, 0.49, 31.87], [-6.57, 4.37, 31.96], [-1.27, 0.46, 32.28], [-8.04, 2.83, 31.69], [-10.89, 2.13, 31.96], [-10.87, 6.64, 31.94], [-8.01, 5.95, 31.68], [-3.86, 2.41, 30.1], [-3.88, 6.31, 30.19], [-9.69, 2.35, 30.43], [-9.63, 6.42, 30.46], [-2.37, 4.34, 30.34], [-5.11, 0.46, 30.38], [-8.78, 0.5, 30.46], [-10.17, 4.39, 30.23], [-2.0, 0.44, 30.41], [-5.46, 4.38, 30.28], [-10.91, 1.94, 28.93], [-10.82, 6.72, 28.88], [-0.92, 4.64, 28.52], [-1.3, 0.5, 28.53], [-2.4, 6.46, 28.41], [-2.58, 2.0, 28.29]], "relaxed_positions_A": [[-6.45, 0.11, 6.51], [-6.45, 0.28, 8.17], [-6.46, 2.02, 8.38], [-4.61, 7.79, 8.71], [-6.46, 3.9, 10.54], [-4.61, 1.88, 10.84], [-4.61, 3.61, 11.07], [-4.61, 3.77, 12.74], [-6.45, 1.82, 13.33], [-6.45, 1.65, 15.0], [-6.45, 3.82, 15.22], [-4.61, 1.95, 15.53], [-6.45, 1.95, 17.35], [-4.61, 0.08, 17.66], [-4.61, 2.25, 17.88], [-4.61, 2.08, 19.55], [-6.45, 0.13, 20.14], [-6.45, 0.31, 21.8], [-6.45, 2.04, 22.03], [-4.61, 7.82, 22.33], [-6.45, 3.89, 24.2], [-4.59, 1.89, 24.52], [-4.61, 3.64, 24.73], [-4.6, 3.8, 26.39], [-6.45, 4.01, 6.51], [-6.45, 4.18, 8.17], [-6.46, 5.92, 8.38], [-4.61, 3.89, 8.71], [-6.46, 0.0, 10.54], [-4.61, 5.78, 10.84], [-4.61, 7.51, 11.07], [-4.61, 7.67, 12.74], [-6.45, 5.72, 13.33], [-6.45, 5.55, 15.0], [-6.45, 7.72, 15.22], [-4.61, 5.85, 15.53], [-6.45, 5.85, 17.35], [-4.61, 3.98, 17.66], [-4.61, 6.15, 17.88], [-4.61, 5.99, 19.55], [-6.45, 4.04, 20.14], [-6.45, 4.2, 21.8], [-6.45, 5.93, 22.03], [-4.61, 3.9, 22.34], [-6.45, 0.0, 24.17], [-4.6, 5.79, 24.5], [-4.61, 7.54, 24.73], [-4.66, 7.68, 26.39], [-2.77, 0.11, 6.51], [-2.77, 0.28, 8.17], [-2.77, 2.02, 8.38], [-0.93, 7.79, 8.71], [-2.77, 3.9, 10.54], [-0.93, 1.88, 10.84], [-0.92, 3.61, 11.07], [-0.92, 3.77, 12.74], [-2.77, 1.82, 13.33], [-2.77, 1.65, 15.0], [-2.77, 3.82, 15.22], [-0.92, 1.95, 15.53], [-2.77, 1.95, 17.35], [-0.92, 0.08, 17.66], [-0.92, 2.25, 17.88], [-0.92, 2.08, 19.55], [-2.77, 0.13, 20.14], [-2.77, 0.3, 21.8], [-2.75, 2.04, 22.02], [-0.92, 7.78, 22.36], [-2.76, 3.91, 24.15], [-0.92, 1.87, 24.34], [-0.92, 3.59, 24.58], [-0.83, 3.68, 26.27], [-2.77, 4.01, 6.51], [-2.77, 4.18, 8.17], [-2.77, 5.92, 8.38], [-0.93, 3.89, 8.71], [-2.77, 0.0, 10.54], [-0.93, 5.78, 10.84], [-0.92, 7.51, 11.07], [-0.92, 7.67, 12.74], [-2.77, 5.72, 13.33], [-2.77, 5.55, 15.0], [-2.77, 7.72, 15.22], [-0.92, 5.85, 15.53], [-2.77, 5.85, 17.35], [-0.92, 3.98, 17.66], [-0.92, 6.15, 17.88], [-0.92, 5.99, 19.55], [-2.77, 4.04, 20.14], [-2.78, 4.21, 21.8], [-2.78, 5.94, 22.02], [-0.92, 3.95, 22.34], [-2.76, 7.8, 24.16], [-0.92, 5.79, 24.58], [-0.92, 7.53, 24.65], [-0.9, 0.05, 26.32], [-10.14, 0.11, 6.51], [-10.14, 0.28, 8.17], [-10.14, 2.02, 8.38], [-8.3, 7.79, 8.71], [-10.14, 3.9, 10.54], [-8.3, 1.88, 10.84], [-8.3, 3.61, 11.07], [-8.3, 3.77, 12.74], [-10.14, 1.82, 13.33], [-10.14, 1.65, 15.0], [-10.14, 3.82, 15.22], [-8.3, 1.95, 15.53], [-10.14, 1.95, 17.35], [-8.3, 0.08, 17.66], [-8.3, 2.25, 17.88], [-8.3, 2.08, 19.55], [-10.14, 0.13, 20.14], [-10.13, 0.31, 21.8], [-10.16, 2.04, 22.01], [-8.3, 0.02, 22.33], [-10.14, 3.91, 24.1], [-8.31, 1.89, 24.5], [-8.3, 3.64, 24.71], [-8.37, 3.8, 26.37], [-10.14, 4.01, 6.51], [-10.14, 4.18, 8.17], [-10.14, 5.92, 8.38], [-8.3, 3.89, 8.71], [-10.14, 0.0, 10.54], [-8.3, 5.78, 10.84], [-8.3, 7.51, 11.07], [-8.3, 7.67, 12.74], [-10.14, 5.72, 13.33], [-10.14, 5.55, 15.0], [-10.14, 7.72, 15.22], [-8.3, 5.85, 15.53], [-10.14, 5.85, 17.35], [-8.3, 3.98, 17.66], [-8.3, 6.15, 17.88], [-8.3, 5.99, 19.55], [-10.14, 4.04, 20.14], [-10.12, 4.21, 21.8], [-10.12, 5.94, 22.01], [-8.29, 3.9, 22.33], [-10.14, 7.8, 24.14], [-8.3, 5.79, 24.49], [-8.29, 7.53, 24.71], [-8.3, 7.67, 26.37], [-2.4, 6.5, 47.29], [-2.56, 2.05, 47.3], [-1.02, 4.63, 47.07], [-1.35, 0.49, 46.96], [-10.87, 1.89, 46.72], [-10.85, 6.7, 46.74], [-3.92, 2.42, 45.38], [-3.98, 6.27, 45.28], [-9.7, 2.33, 45.16], [-9.65, 6.4, 45.13], [-2.37, 4.38, 45.29], [-5.14, 0.45, 45.18], [-8.82, 0.46, 45.12], [-10.26, 4.37, 45.39], [-2.05, 0.44, 45.17], [-5.47, 4.35, 45.27], [-10.93, 2.09, 43.65], [-8.06, 2.81, 43.93], [-8.05, 5.9, 43.92], [-10.92, 6.64, 43.65], [-6.73, 0.5, 43.6], [-1.32, 4.34, 43.29], [-1.28, 0.45, 43.3], [-6.62, 4.35, 43.54], [-2.54, 6.65, 43.03], [-5.32, 5.93, 43.04], [-5.35, 2.77, 43.02], [-2.54, 2.06, 43.04], [-9.48, 6.31, 41.53], [-9.48, 2.41, 41.53], [-3.95, 6.31, 41.53], [-3.95, 2.41, 41.53], [-8.12, 0.45, 41.53], [-10.83, 4.36, 41.53], [-3.08, 4.36, 41.53], [-4.81, 0.46, 41.54], [-7.6, 4.35, 41.53], [-0.29, 0.45, 41.53], [-5.34, 5.94, 40.01], [-2.55, 6.67, 40.01], [-2.56, 2.04, 40.01], [-5.34, 2.77, 40.01], [-1.18, 4.36, 39.67], [-6.71, 0.46, 39.67], [-6.71, 4.36, 39.67], [-1.18, 0.45, 39.67], [-8.08, 2.77, 39.33], [-10.87, 2.04, 39.34], [-10.87, 6.67, 39.33], [-8.09, 5.94, 39.34], [-3.95, 2.41, 37.81], [-3.95, 6.31, 37.81], [-9.48, 2.41, 37.81], [-9.48, 6.31, 37.81], [-2.59, 4.36, 37.81], [-5.3, 0.46, 37.81], [-8.61, 0.45, 37.81], [-10.34, 4.36, 37.81], [-2.07, 0.45, 37.81], [-5.82, 4.35, 37.81], [-10.87, 2.04, 36.28], [-8.08, 2.77, 36.29], [-8.09, 5.94, 36.28], [-10.87, 6.67, 36.28], [-6.71, 0.45, 35.95], [-1.18, 4.36, 35.94], [-1.18, 0.46, 35.95], [-6.71, 4.36, 35.95], [-2.55, 6.67, 35.61], [-5.34, 5.94, 35.61], [-5.34, 2.77, 35.61], [-2.56, 2.04, 35.61], [-9.42, 6.31, 34.14], [-9.37, 2.46, 34.12], [-4.0, 6.32, 34.09], [-4.0, 2.38, 34.09], [-8.08, 0.46, 34.03], [-10.78, 4.36, 34.12], [-3.09, 4.35, 34.09], [-4.75, 0.45, 34.16], [-7.56, 4.35, 34.02], [-0.26, 0.44, 34.11], [-5.35, 5.95, 32.58], [-2.56, 6.66, 32.59], [-2.57, 2.03, 32.59], [-5.37, 2.73, 32.58], [-1.31, 4.32, 32.36], [-6.77, 0.48, 31.94], [-6.6, 4.35, 32.03], [-1.28, 0.45, 32.35], [-8.05, 2.82, 31.66], [-10.92, 2.1, 32.0], [-10.91, 6.62, 31.99], [-8.01, 5.9, 31.64], [-3.88, 2.39, 30.27], [-3.91, 6.28, 30.34], [-9.7, 2.34, 30.5], [-9.65, 6.4, 30.52], [-2.38, 4.34, 30.37], [-5.13, 0.44, 30.4], [-8.84, 0.47, 30.51], [-10.26, 4.37, 30.28], [-1.99, 0.44, 30.44], [-5.42, 4.34, 30.34], [-10.89, 1.93, 28.92], [-10.82, 6.71, 28.89], [-0.96, 4.6, 28.61], [-1.3, 0.46, 28.61], [-2.41, 6.48, 28.39], [-2.54, 2.01, 28.3]], "largest_force_eV_per_A": 0.079}, "notes_on_the_results": {"warnings": ["In the slab of La₂Hf₂O₇, the elements' potentials have shifted from the bulk's by amounts that differ by 0.32 eV, and their mean places its edges.", "La₂Hf₂O₇'s bare levels, and so the dipole, are those of its partly filled plane, and may be far from a real surface's. So may the line-up, where the crystals hardly bond.", "The joined cell has next to no gap in r²SCAN, so the offsets depend on how the states there are filled."]}, "run_times": ["structure search with the learned potential PET-MAD and D3 (254 atoms): 1,034 s on 16 vCPUs (AMD EPYC).", "r²SCAN+rVV10 potentials and edges of a bulk crystal in our DFT code, 2 runs (16 to 22 atoms): 6 to 9 s each on 16 vCPUs (AMD EPYC).", "HSE06 band edges of a bulk crystal in our DFT code (16 atoms): 13 s on 16 vCPUs (Intel Xeon).", "HSE06 band edges of a bulk crystal in our DFT code (22 atoms): 20 s on 60 vCPUs (AMD EPYC).", "r²SCAN+rVV10 relaxation of a slab in our DFT code, 3 runs (110 to 254 atoms): 183 to 2,795 s each on 16 vCPUs (AMD EPYC).", "r²SCAN+rVV10 single point of a slab in our DFT code, 3 runs (110 to 254 atoms): 73 to 537 s each on 16 vCPUs (AMD EPYC, Intel Xeon)."]}